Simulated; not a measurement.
{"material": "I4₁/amd HfSiO₄(100) on I-42d AgInS₂(101)", "family": "junctions of semiconductors and insulators", "design": {"substrate": "AgInS2", "film": "HfSiO4", "fit": 1}, "method": "One abrupt interface between two stoichiometric slabs in vacuum, at 0 K, with the film strained to the substrate. Indices are on the axes of each space group's standard setting. Each crystal was relaxed beforehand in r²SCAN+rVV10 in VASP. The learned potential PET-MAD ranked its faces and endings, and with D3 chose the arrangement, and but for magnetic metals and some other magnets set the film's thinning and inner displacements and each slab's far face, which DFT holds as they are. r²SCAN+rVV10 in our DFT code (PAW, 480 eV, dipole correction) relaxed up to 6 Å on each side of the interface, and the same atoms of each slab alone, for up to three pairs of endings. The values are those of the pair with the highest work of separation less the cost of its two cuts, which is the potential's less what the bare slabs gain in DFT. Band edges are those of the unstrained bulk crystals in HSE06, plus any spin–orbit shift from r²SCAN in VASP, lined up by the atoms' potentials in each slab's middle, and followed to the interface along any field there.", "check_against_measurements": {"summary": "The valence offsets were compared with published measurements on 103 pairs, whatever face was measured, and the conduction offsets on 40, many of them derived from measured gaps. They were 0.91 and 0.93 eV off (root mean square). Half of the valence offsets were within 0.38 eV, but 19 missed by over 1 eV, and the worst by 3.9 eV. Sorted afterwards, those with a face that is said to be made neutral by a partly filled plane, or with a warning of a field, did no better than predicting no change, and those with a gap of over 6 eV were about 1.2 eV off. The work and the dipole are unchecked. About a fifth of the library was added after this comparison: most of its magnets, ordered alloys and semimetals, every crystal of over 24 atoms, and those with Pr, Nd or a noble gas.", "properties": {"valence offset": {"bar": "missed, with a mean error in a change of 0.92 eV, against a bar of 0.35 and 1.76 for predicting no change", "least_change_taken_as_resolved": "0.95 eV"}, "conduction offset": {"bar": "missed, with a mean error in a change of 0.70 eV, against a bar of 0.35 and 1.42 for predicting no change", "least_change_taken_as_resolved": "0.95 eV"}}}, "known_limit": "Our DFT code often warns that a k-mesh, which is shifted off Γ, lacks the crystal's symmetry. For 107 bulk crystals with that warning, the HSE06 gaps were within 0.1 eV of VASP's. Its effect on the slabs is untested.", "warnings": ["Nothing tests how far the two crystals would react in time, or whether this interface could be grown. Other faces, endings or oxygen contents can give very different values."], "caution": "Some of these results are doubtful; see the notes after them.", "substrate": {"formula": "AgInS2", "space_group": "I-42d", "lattice_lengths_A": [5.877, 5.877, 11.228], "face": "(101)", "cells_in_the_ending": 1, "outer_planes_before_relaxing": "S, In at 0.6 Å, S at 1.2 Å, In at 1.9 Å", "on_the_relaxed_bare_face": "each element's outermost atom lies at a depth of 0.0 Å for S, 1.2 Å for In and 3.0 Å for Ag", "hse06_gap_eV": 1.45, "r2scan_rvv10_gap_without_spin_orbit_coupling_eV": 0.78, "spin_orbit_coupling_included": true, "bare_ionisation_energy_eV": 6.42, "bare_electron_affinity_eV": 4.97}, "film": {"formula": "HfSiO4", "space_group": "I4_1/amd", "lattice_lengths_A": [6.557, 6.557, 5.963], "face": "(100)", "cells_in_the_ending": 1, "outer_planes_before_relaxing": "O₂, Hf₂Si₂O₄ at 1.2 Å, O₂ at 2.4 Å", "on_the_relaxed_bare_face": "each element's outermost atom lies at a depth of 0.0 Å for O, 1.1 Å for Si and 1.3 Å for Hf", "note": "The lattice lengths are the unstrained crystal's, and the bare levels the strained film's.", "hse06_gap_eV": 7.29, "r2scan_rvv10_gap_without_spin_orbit_coupling_eV": 6.06, "spin_orbit_coupling_included": true, "bare_ionisation_energy_eV": 9.29, "bare_electron_affinity_eV": 2.0}, "fit": "2 cells of HfSiO₄(100) on 2 of AgInS₂(101), with [001] along [010], in 74.5 Å² and 224 atoms; the film is strained by −1.4% and −3.4% in the plane and +1.3% along its normal", "values": {"valence_offset_eV": -3.2, "conduction_offset_eV": 2.63, "work_of_separation_J_per_m2": 0.49, "shortest_distance_across_A": 2.25, "interface_dipole_eV": -0.34, "alignment": "straddling (type I), with the lower conduction edge in AgInS₂ and the higher valence edge in AgInS₂"}, "standard_errors": {}, "definitions": {"valence_offset_eV": "The film's valence edge less the substrate's.", "conduction_offset_eV": "The film's conduction edge less the substrate's.", "work_of_separation_J_per_m2": "The energy to part the interface into two relaxed slabs, with the film still strained.", "shortest_distance_across_A": "The shortest distance between an atom of the substrate and one of the film.", "interface_dipole_eV": "How far joining raises the film's levels against the substrate's, from where a common vacuum level puts them."}, "search": ["the learned potential PET-MAD, with D3's dispersion, relaxed 32 placings of 2 pairs of endings, and has a work of separation of 0.44 J/m² for this one", "AgInS₂ ends, before relaxing and in one cell of its face, in S, In at 0.6 Å, S at 1.2 Å, In at 1.9 Å", "HfSiO₄ ends, before relaxing and in one cell of its face, in O₂, Hf₂Si₂O₄ at 1.2 Å, O₂ at 2.4 Å"], "other_endings": ["in the same DFT with AgInS₂ ending in Ag, S at 0.7 Å, Ag at 1.3 Å, S at 2.0 Å, which ranks 0.14 J/m² behind: valence offset −3.06 eV, conduction offset +2.78 eV, dipole −0.03 eV and work of separation 0.35 J/m², with a bare ionisation energy of 6.26 eV for AgInS₂ and O–Ag nearest across (its joined cell's furthest atom, of Ag, moved 1.35 Å; less sure, for a rearranged joined cell)"], "bonding": "shortest distance across 2.25 Å (O–In, the film's atom first); contacts within 1.17 times their covalent radii and 0.7 Å of both atoms' shortest: O–In 2.7 per nm² at 2.25–2.27 Å, Hf–S 2.7 per nm² at 2.65–3.27 Å", "structure": {"cell_A": [[5.877, 0.0, 0.0], [0.0, 12.673, 0.0], [0.0, 0.0, 60.48]], "symbols": "Ag S Ag S In S In S Ag S Ag S In S In S Ag S Ag S In S In S Ag S Ag S In S In S Ag S Ag S In S In S Ag S Ag S In S In S Ag S Ag S In S In S Ag S Ag S In S In S Ag S Ag S In S In S Ag S Ag S In S In S O O Hf Hf Si Si O O O O O O O O Hf Hf Si Si O O O O O O O O Hf Hf Si Si O O O O O O O O Hf Hf Si Si O O O O O O O O Hf Hf Si Si O O O O O O O O Hf Hf Si Si O O O O O O O O Hf Hf Si Si O O O O O O O O Hf Hf Si Si O O O O O O O O Hf Hf Si Si O O O O O O O O Hf Hf Si Si O O O O O O O O Hf Hf Si Si O O O O O O O O Hf Hf Si Si O O O O O O", "substrate_atoms": 80, "positions_from_the_learned_potential_A": [[3.04, 5.9, 8.21], [1.86, 1.02, 7.59], [0.29, 2.36, 8.95], [1.33, 4.72, 9.33], [2.85, 0.43, 9.73], [4.29, 2.31, 10.54], [2.94, 4.29, 11.18], [4.43, 6.17, 11.74], [5.88, 1.77, 12.46], [1.53, 3.7, 13.11], [5.88, 5.62, 13.76], [4.41, 1.24, 14.47], [2.94, 3.13, 15.07], [4.35, 5.06, 15.72], [5.88, 0.65, 16.37], [1.47, 2.54, 16.96], [5.88, 4.5, 17.67], [4.47, 0.09, 18.32], [2.94, 2.01, 18.97], [4.41, 3.96, 19.67], [2.94, 5.86, 20.27], [1.41, 1.45, 20.92], [5.88, 3.37, 21.57], [1.47, 5.27, 22.17], [2.94, 0.89, 22.88], [4.47, 2.81, 23.53], [2.94, 4.74, 24.18], [1.47, 0.35, 24.88], [5.88, 2.25, 25.48], [1.41, 4.17, 26.13], [5.88, 6.1, 26.78], [4.31, 1.74, 27.33], [2.87, 3.78, 28.21], [4.47, 5.63, 28.73], [5.74, 0.79, 29.24], [0.96, 3.09, 29.84], [5.77, 5.15, 30.91], [4.26, 0.57, 31.28], [3.07, 2.6, 30.89], [3.68, 4.56, 32.09], [0.11, 12.24, 8.21], [4.8, 7.36, 7.59], [3.23, 8.7, 8.95], [4.27, 11.06, 9.33], [5.79, 6.77, 9.73], [1.35, 8.65, 10.54], [0.0, 10.63, 11.18], [1.49, 12.51, 11.74], [2.94, 8.11, 12.46], [4.47, 10.03, 13.11], [2.94, 11.96, 13.76], [1.47, 7.57, 14.47], [5.88, 9.47, 15.07], [1.41, 11.4, 15.72], [2.94, 6.98, 16.37], [4.41, 8.88, 16.96], [2.94, 10.83, 17.67], [1.53, 6.42, 18.32], [5.88, 8.35, 18.97], [1.47, 10.3, 19.67], [5.88, 12.2, 20.27], [4.35, 7.78, 20.92], [2.94, 9.71, 21.57], [4.41, 11.61, 22.17], [5.88, 7.22, 22.88], [1.53, 9.15, 23.53], [5.88, 11.07, 24.18], [4.41, 6.69, 24.88], [2.94, 8.59, 25.48], [4.35, 10.51, 26.13], [2.94, 12.43, 26.78], [1.63, 7.85, 27.42], [0.1, 9.76, 27.88], [1.57, 11.74, 28.71], [3.02, 7.54, 29.72], [4.79, 9.42, 30.1], [3.15, 11.21, 30.55], [1.38, 6.96, 31.49], [0.19, 9.07, 32.21], [2.52, 10.03, 32.59], [2.26, 4.49, 52.89], [3.28, 7.66, 52.89], [4.93, 7.66, 51.62], [0.6, 4.49, 51.61], [3.43, 4.49, 51.81], [2.11, 7.66, 51.81], [4.59, 5.65, 51.82], [0.95, 6.51, 51.82], [4.59, 3.34, 51.82], [0.95, 2.48, 51.81], [3.03, 7.66, 50.45], [2.5, 4.49, 50.45], [5.36, 1.32, 49.59], [0.18, 4.49, 49.59], [2.08, 4.49, 48.38], [3.46, 1.32, 48.38], [0.52, 1.32, 48.36], [5.01, 4.49, 48.36], [1.61, 2.51, 48.36], [3.93, 3.31, 48.36], [1.61, 6.48, 48.36], [3.93, 5.68, 48.36], [0.16, 4.49, 47.13], [5.38, 1.33, 47.13], [2.44, 4.49, 46.27], [3.1, 1.32, 46.27], [4.99, 1.33, 45.04], [0.55, 4.49, 45.04], [3.47, 4.49, 45.04], [2.07, 1.32, 45.04], [4.56, 5.67, 45.04], [0.98, 6.49, 45.04], [4.56, 3.32, 45.04], [0.98, 2.5, 45.04], [3.1, 7.66, 43.81], [2.44, 4.49, 43.81], [5.38, 1.33, 42.95], [0.16, 4.49, 42.95], [2.05, 4.49, 41.72], [3.49, 1.33, 41.72], [0.53, 1.33, 41.72], [5.01, 4.49, 41.72], [1.62, 2.5, 41.72], [3.91, 3.32, 41.72], [1.62, 6.49, 41.72], [3.92, 5.67, 41.72], [0.16, 4.49, 40.49], [5.38, 1.33, 40.49], [2.44, 4.49, 39.63], [3.1, 1.32, 39.63], [5.01, 1.32, 38.41], [0.52, 4.49, 38.4], [3.46, 4.49, 38.4], [2.07, 1.32, 38.42], [4.54, 5.67, 38.42], [0.97, 6.48, 38.44], [4.54, 3.31, 38.37], [1.0, 2.51, 38.4], [3.08, 7.6, 37.2], [2.42, 4.53, 37.17], [5.45, 1.29, 36.33], [0.14, 4.52, 36.3], [2.04, 4.49, 35.13], [3.46, 7.67, 35.21], [0.48, 7.64, 35.05], [5.06, 4.5, 34.96], [1.66, 2.47, 34.97], [3.91, 3.36, 35.11], [1.63, 6.51, 34.95], [3.94, 5.69, 34.95], [0.36, 4.48, 33.87], [5.25, 7.83, 33.88], [2.26, 10.83, 52.89], [3.28, 1.33, 52.89], [4.93, 1.32, 51.62], [0.6, 10.83, 51.61], [3.43, 10.83, 51.81], [2.11, 1.32, 51.81], [4.59, 11.98, 51.82], [0.95, 0.17, 51.82], [4.59, 9.68, 51.82], [0.95, 8.81, 51.81], [3.03, 1.32, 50.45], [2.5, 10.83, 50.45], [5.36, 7.66, 49.59], [0.18, 10.83, 49.59], [2.08, 10.83, 48.38], [3.46, 7.66, 48.38], [0.52, 7.66, 48.36], [5.01, 10.83, 48.36], [1.61, 8.85, 48.36], [3.93, 9.65, 48.36], [1.61, 0.14, 48.36], [3.93, 12.01, 48.36], [0.16, 10.83, 47.13], [5.38, 7.66, 47.13], [2.44, 10.83, 46.27], [3.1, 7.66, 46.27], [4.99, 7.66, 45.04], [0.55, 10.83, 45.04], [3.47, 10.83, 45.04], [2.07, 7.66, 45.04], [4.56, 12.0, 45.04], [0.98, 0.15, 45.04], [4.56, 9.66, 45.04], [0.98, 8.84, 45.04], [3.1, 1.32, 43.81], [2.44, 10.83, 43.81], [5.38, 7.66, 42.95], [0.16, 10.83, 42.95], [2.05, 10.83, 41.72], [3.49, 7.66, 41.72], [0.53, 7.66, 41.72], [5.01, 10.83, 41.72], [1.62, 8.84, 41.72], [3.91, 9.66, 41.72], [1.62, 0.15, 41.72], [3.92, 12.0, 41.72], [0.16, 10.83, 40.49], [5.38, 7.66, 40.49], [2.44, 10.83, 39.63], [3.1, 7.66, 39.63], [4.99, 7.66, 38.43], [0.53, 10.84, 38.4], [3.45, 10.83, 38.39], [2.05, 7.66, 38.43], [4.54, 12.01, 38.4], [0.98, 0.15, 38.44], [4.53, 9.64, 38.35], [0.98, 8.85, 38.38], [3.1, 1.3, 37.17], [2.4, 10.88, 37.17], [5.37, 7.56, 36.33], [0.13, 10.93, 36.28], [1.97, 10.84, 35.07], [3.53, 1.33, 35.16], [0.48, 1.34, 34.96], [4.94, 10.81, 35.07], [1.58, 8.82, 35.16], [3.85, 9.65, 35.28], [1.59, 0.16, 34.81], [3.84, 11.99, 34.99], [0.05, 10.65, 33.82], [5.17, 1.41, 33.91]], "relaxed_positions_A": [[3.04, 5.9, 8.21], [1.86, 1.02, 7.59], [0.29, 2.36, 8.95], [1.33, 4.72, 9.33], [2.85, 0.43, 9.73], [4.29, 2.31, 10.54], [2.94, 4.29, 11.18], [4.43, 6.17, 11.74], [5.88, 1.77, 12.46], [1.53, 3.7, 13.11], [5.88, 5.62, 13.76], [4.41, 1.24, 14.47], [2.94, 3.13, 15.07], [4.35, 5.06, 15.72], [5.88, 0.65, 16.37], [1.47, 2.54, 16.96], [5.88, 4.5, 17.67], [4.47, 0.09, 18.32], [2.94, 2.01, 18.97], [4.41, 3.96, 19.67], [2.94, 5.86, 20.27], [1.41, 1.45, 20.92], [5.88, 3.37, 21.57], [1.47, 5.27, 22.17], [2.94, 0.89, 22.88], [4.47, 2.81, 23.53], [2.94, 4.74, 24.18], [1.47, 0.35, 24.88], [5.88, 2.25, 25.48], [1.41, 4.17, 26.13], [5.88, 6.1, 26.78], [4.31, 1.73, 27.35], [2.82, 3.76, 28.23], [4.5, 5.56, 28.78], [5.74, 0.81, 29.26], [0.95, 3.07, 29.9], [5.75, 5.12, 31.01], [4.26, 0.54, 31.32], [3.06, 2.57, 30.92], [3.61, 4.53, 32.15], [0.11, 12.24, 8.21], [4.8, 7.36, 7.59], [3.23, 8.7, 8.95], [4.27, 11.06, 9.33], [5.79, 6.77, 9.73], [1.35, 8.65, 10.54], [0.0, 10.63, 11.18], [1.49, 12.51, 11.74], [2.94, 8.11, 12.46], [4.47, 10.03, 13.11], [2.94, 11.96, 13.76], [1.47, 7.57, 14.47], [5.88, 9.47, 15.07], [1.41, 11.4, 15.72], [2.94, 6.98, 16.37], [4.41, 8.88, 16.96], [2.94, 10.83, 17.67], [1.53, 6.42, 18.32], [5.88, 8.35, 18.97], [1.47, 10.3, 19.67], [5.88, 12.2, 20.27], [4.35, 7.78, 20.92], [2.94, 9.71, 21.57], [4.41, 11.61, 22.17], [5.88, 7.22, 22.88], [1.53, 9.15, 23.53], [5.88, 11.07, 24.18], [4.41, 6.69, 24.88], [2.94, 8.59, 25.48], [4.35, 10.51, 26.13], [2.94, 12.43, 26.78], [1.63, 7.86, 27.43], [0.11, 9.77, 27.86], [1.55, 11.74, 28.71], [3.01, 7.45, 29.67], [4.75, 9.38, 30.04], [3.15, 11.2, 30.51], [1.38, 6.96, 31.49], [0.19, 9.08, 32.14], [2.55, 9.99, 32.57], [2.29, 4.51, 52.84], [3.31, 7.68, 52.84], [4.97, 7.68, 51.56], [0.64, 4.51, 51.56], [3.46, 4.51, 51.76], [2.14, 7.67, 51.76], [4.62, 5.66, 51.77], [0.98, 6.52, 51.77], [4.62, 3.36, 51.77], [0.98, 2.49, 51.76], [3.07, 7.67, 50.4], [2.54, 4.51, 50.4], [5.39, 1.34, 49.54], [0.21, 4.51, 49.54], [2.11, 4.51, 48.32], [3.5, 1.34, 48.32], [0.56, 1.34, 48.31], [5.05, 4.51, 48.31], [1.64, 2.52, 48.31], [3.96, 3.32, 48.31], [1.64, 6.49, 48.31], [3.96, 5.69, 48.3], [0.2, 4.51, 47.08], [5.41, 1.34, 47.08], [2.47, 4.51, 46.22], [3.13, 1.34, 46.22], [5.02, 1.34, 44.99], [0.58, 4.51, 44.99], [3.5, 4.51, 44.99], [2.1, 1.34, 44.99], [4.59, 5.68, 44.99], [1.01, 6.5, 44.99], [4.59, 3.33, 44.99], [1.01, 2.51, 44.99], [3.13, 7.67, 43.76], [2.47, 4.51, 43.76], [5.41, 1.34, 42.9], [0.2, 4.51, 42.9], [2.09, 4.51, 41.67], [3.52, 1.34, 41.67], [0.56, 1.34, 41.67], [5.04, 4.51, 41.67], [1.66, 2.51, 41.67], [3.95, 3.34, 41.67], [1.66, 6.5, 41.67], [3.95, 5.68, 41.67], [0.2, 4.51, 40.44], [5.41, 1.34, 40.44], [2.47, 4.51, 39.58], [3.13, 1.34, 39.58], [5.04, 1.34, 38.35], [0.56, 4.51, 38.33], [3.49, 4.51, 38.35], [2.1, 1.34, 38.36], [4.58, 5.68, 38.37], [1.0, 6.5, 38.4], [4.57, 3.32, 38.32], [1.03, 2.53, 38.34], [3.12, 7.61, 37.15], [2.45, 4.55, 37.12], [5.49, 1.3, 36.28], [0.18, 4.54, 36.24], [2.08, 4.52, 35.05], [3.49, 7.69, 35.14], [0.51, 7.67, 35.01], [5.09, 4.52, 34.92], [1.7, 2.49, 34.92], [3.94, 3.37, 35.12], [1.67, 6.53, 34.9], [3.97, 5.71, 34.92], [0.38, 4.5, 33.81], [5.27, 7.85, 33.84], [2.29, 10.84, 52.84], [3.31, 1.34, 52.84], [4.97, 1.34, 51.56], [0.64, 10.84, 51.56], [3.46, 10.84, 51.76], [2.14, 1.34, 51.76], [4.62, 12.0, 51.77], [0.98, 0.19, 51.77], [4.62, 9.69, 51.77], [0.98, 8.83, 51.76], [3.07, 1.34, 50.4], [2.54, 10.85, 50.4], [5.39, 7.67, 49.54], [0.21, 10.85, 49.54], [2.11, 10.84, 48.32], [3.5, 7.68, 48.32], [0.56, 7.68, 48.31], [5.05, 10.84, 48.31], [1.64, 8.86, 48.31], [3.96, 9.66, 48.31], [1.64, 0.16, 48.31], [3.96, 12.03, 48.3], [0.2, 10.84, 47.08], [5.41, 7.68, 47.08], [2.47, 10.84, 46.22], [3.13, 7.68, 46.22], [5.02, 7.68, 44.99], [0.58, 10.84, 44.99], [3.5, 10.84, 44.99], [2.1, 7.68, 44.99], [4.59, 12.02, 44.99], [1.01, 0.17, 44.99], [4.59, 9.67, 44.99], [1.01, 8.85, 44.99], [3.13, 1.34, 43.76], [2.47, 10.85, 43.76], [5.41, 7.68, 42.9], [0.2, 10.84, 42.9], [2.09, 10.84, 41.67], [3.52, 7.68, 41.67], [0.56, 7.68, 41.67], [5.04, 10.84, 41.67], [1.66, 8.85, 41.67], [3.95, 9.67, 41.67], [1.66, 0.17, 41.67], [3.95, 12.02, 41.67], [0.2, 10.84, 40.44], [5.41, 7.68, 40.44], [2.47, 10.84, 39.58], [3.13, 7.68, 39.58], [5.02, 7.67, 38.37], [0.56, 10.86, 38.34], [3.48, 10.85, 38.34], [2.08, 7.67, 38.38], [4.58, 12.02, 38.36], [1.01, 0.16, 38.4], [4.56, 9.66, 38.3], [1.01, 8.86, 38.33], [3.13, 1.3, 37.12], [2.42, 10.91, 37.12], [5.4, 7.57, 36.29], [0.16, 10.96, 36.24], [2.0, 10.85, 35.01], [3.55, 1.35, 35.1], [0.52, 1.36, 34.91], [4.97, 10.83, 35.02], [1.6, 8.84, 35.15], [3.88, 9.67, 35.27], [1.62, 0.17, 34.74], [3.87, 12.01, 34.93], [0.08, 10.66, 33.77], [5.2, 1.46, 33.86]], "largest_force_eV_per_A": 0.06}, "notes_on_the_results": {"warnings": ["In the slab of HfSiO₄, the elements' potentials have shifted from the bulk's by amounts that differ by 0.38 eV, and their mean places its edges.", "The joined cell has rearranged, moving an atom of S in AgInS₂ by 1.3 Å, and another search could end elsewhere."]}, "run_times": ["structure search with the learned potential PET-MAD and D3 (224 atoms): 833 s on 16 vCPUs (AMD EPYC).", "r²SCAN+rVV10 potentials and edges of a bulk crystal in our DFT code, 2 runs (8 to 12 atoms): 7 s each on 16 vCPUs (AMD EPYC).", "HSE06 band edges of a bulk crystal in our DFT code, 2 runs (8 to 12 atoms): 20 to 29 s each on 16 vCPUs (AMD EPYC, Intel Xeon).", "r²SCAN+rVV10 relaxation of a slab in our DFT code, 5 runs (80 to 224 atoms): 56 to 3,075 s each on 16 vCPUs (AMD EPYC, Intel Xeon).", "r²SCAN+rVV10 single point of a slab in our DFT code, 5 runs (80 to 224 atoms): 36 to 580 s each on 16 vCPUs (AMD EPYC, Intel Xeon)."]}